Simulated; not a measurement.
{"solid": "MoI3", "about": "A crystal that was tested as a rival to conductors in their atomic layer deposition. It may be unstable, or no solid at these temperatures. It was relaxed from 2 structures of databases, of which the lowest goes on, with no shaking. At least one start is another compound's, with an element replaced. No other forms were searched, so this needn't be the lowest or the usual one.", "method": "Plane-wave PAW DFT, with no Hubbard U or spin–orbit coupling. rev-vdW-DF2 made the structures, and the other functionals are single points on those. Each energy had a search for lower electronic states, and is extrapolated to no smearing. optB88-vdW is close kin to rev-vdW-DF2, so their agreement shows little, and RPBE has no dispersion, which leaves layered and molecular crystals strained or unbound. Every functional's thermal terms come from rev-vdW-DF2's harmonic phonons (by phonopy), at a fixed volume, with no electronic, magnetic or configurational entropy. Melting, sublimation and other changes of phase are ignored.", "lab_check": "This sort of solid hasn't been checked against measurements here.", "formation_in_eV_an_atom": {"from": "solid Mo and I₂ as an ideal gas at 1 bar", "static_energy": {"rev-vdW-DF2": -0.48, "r²SCAN+rVV10": -0.677, "optB88-vdW": -0.563, "RPBE": -0.226}, "agreement_on_that": "The methods agree on the sign, and range over 0.45 eV an atom, or 93% of their mean.", "enthalpy_at_298_K": {"rev-vdW-DF2": -0.466, "r²SCAN+rVV10": -0.663, "optB88-vdW": -0.549, "RPBE": -0.212}, "free_energy_at_200_°C": {"rev-vdW-DF2": -0.186, "r²SCAN+rVV10": -0.382, "optB88-vdW": -0.268, "RPBE": 0.069}, "free_energy_at_300_°C": {"rev-vdW-DF2": -0.129, "r²SCAN+rVV10": -0.325, "optB88-vdW": -0.211, "RPBE": 0.126}, "free_energy_at_400_°C": {"rev-vdW-DF2": -0.072, "r²SCAN+rVV10": -0.269, "optB88-vdW": -0.155, "RPBE": 0.182}}, "in_rev-vdW-DF2": {"space_group": "P6_3/mcm (193)", "volume_in_Å³_an_atom": 35.82, "shortest_distances_in_Å": {"I–Mo": 2.788, "Mo–Mo": 3.237}, "structure": {"cell": {"a_Å": 7.149, "b_Å": 7.149, "c_Å": 6.474, "alpha": 90.0, "beta": 90.0, "gamma": 120.0}, "fractional_positions": "Mo 0.0000 0.0000 0.0000; Mo 0.0000 0.0000 0.5000; I 0.3176 0.3176 0.7500; I 0.6824 0.0000 0.7500; I 0.6824 0.6824 0.2500; I 0.3176 0.0000 0.2500; I 0.0000 0.3176 0.2500; I 0.0000 0.6824 0.7500"}, "other_forms": [{"space_group": "Pmmn (59)", "higher_by_eV_an_atom": 0.003}], "phonons": {"atoms_in_the_supercell": 24, "highest_in_cm⁻¹_with_no_LO–TO_splitting": 196, "zero_point_energy_in_eV_an_atom": 0.019, "entropy_at_298_K_in_J/K_a_mole_of_formula_units": 189.2}}, "Kohn–Sham_gap_in_eV_on_the_k-mesh,_which_can_miss_the_band_edges_or_a_crossing": {"rev-vdW-DF2": 0.71, "r²SCAN+rVV10": 1.6, "optB88-vdW": 0.75, "RPBE": 0.93}, "moments_in_μB": {"rev-vdW-DF2": {"largest_on_an_atom": 2.0, "net_a_formula_unit": 0.0}, "r²SCAN+rVV10": {"largest_on_an_atom": 2.24, "net_a_formula_unit": 0.0}, "optB88-vdW": {"largest_on_an_atom": 2.02, "net_a_formula_unit": 0.0}, "RPBE": {"largest_on_an_atom": 2.08, "net_a_formula_unit": 0.0}}, "doubts": ["Only collinear magnetic orders that fit this cell were searched. Without a U these functionals describe such a salt's open d shells poorly.", "Some of these results are doubtful; see the notes after them."], "notes_on_the_results": {"doubts": ["2.4% of its modes are imaginary, down to 106i cm⁻¹, so either this structure would distort or the supercell or its k-mesh is too small. They count as 50 cm⁻¹, which makes its entropy doubtful."]}, "run_times": ["rev-vdW-DF2 relaxation of a crystal, 3 runs (8 to 16 atoms): 8 to 13 s each on 16 vCPUs (AMD EPYC).", "rev-vdW-DF2 single point, with a search for lower electronic states, 3 runs (8 to 16 atoms): 18 to 115 s each on 16 vCPUs (AMD EPYC).", "r²SCAN+rVV10 single point, with a search for lower electronic states (8 atoms): 18 s on 16 vCPUs (AMD EPYC).", "optB88-vdW single point, with a search for lower electronic states (8 atoms): 18 s on 16 vCPUs (AMD EPYC).", "RPBE single point, with a search for lower electronic states (8 atoms): 14 s on 16 vCPUs (AMD EPYC).", "rev-vdW-DF2 forces for phonopy's finite displacements, in the DFT code (24 atoms): 41 s on 16 vCPUs (AMD EPYC)."]}